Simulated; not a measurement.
{"reaction": "SnHCl3 + AlH3 → SnH2Cl2 + AlH2Cl", "what": "Exchange of ligands in the gas: Cl on Sn changes places with H on the Al of AlH3.", "about": "One reaction of two uncharged molecules in the gas. The first is a precursor for atomic layer or chemical vapour deposition, a fragment of one or the product of its earlier exchanges, and the other a co-reactant, etchant, by-product or radical that it may meet. Such reactions run where doses overlap, and are only analogues of those on a surface. The reaction was listed by rule, so the same pair may react faster in another way, and its molecules may never have been made. Each is taken as a monomer, though some, such as BH3 and many of Al's, dimerise. Formulas show which atoms are joined, and no multiple bonds.", "method": {"program": "PySCF 2.15.1, in Gaussian basis sets with density fitting. Elements beyond Kr have scalar-relativistic core potentials, and lighter ones no relativity.", "search": "The learned potential OrbMol-v2 searched each molecule's shapes, conformers and spins. It sought the path from random guesses with the bonds half made, and by drawing the free molecules together, and followed each saddle down on both sides. Isomers of one complex are taken to interconvert freely.", "structures": "The lowest few forms of each molecule and the lowest path's saddles were relaxed in ωB97X-D3(BJ), in def2-TZVP with def2-SVP on C and H. So were that path's intermediates, and the reactants' complex and the deepest one where the potential binds them by over 34 kJ/mol, in one whole spin. That functional also gave the harmonic vibrations (by finite differences), the dipoles, the Mayer bond orders and the Hirshfeld charges, whose free atoms are spherical, spin-restricted Hartree–Fock ones.", "energies": "Single points on those structures in def2-TZVPD, with no counterpoise correction. ωB97M-V is the main method, and each molecule has the spin that is lowest in it. Open shells are unrestricted, and so is a singlet saddle, pair's complex or molecule with a partly filled d shell, where ωB97X-D3(BJ) finds that lower. Those states were tested for stability only in that functional, from which the others start. The d⁰ molecules of Cr, Ru and Os were tested too, unless a doubt says otherwise, but are taken as open shells only where all four functionals prefer that by 8 kJ/mol or more, since exact exchange favours it. Other singlet molecules are restricted and untested. r²SCAN has no exact exchange, and usually puts barriers too low. Spin–orbit coupling is left out, but for the levels of free O, OH and halogen atoms, which are from separate first-order PBE0 runs in our DFT code.", "CCSD(T)": "On restricted Hartree–Fock orbitals with a frozen core, in def2-TZVPP, plus MP2's change on going to def2-QZVPP. It isn't extrapolated to a complete basis. Transition metals' outer s and p shells, and the d shells of Ga to Br and In to I, are correlated in these valence bases with no counterpoise correction, which overbinds their saddles and complexes (by up to 26 kJ/mol, or 39%, in a few tests in MP2).", "thermal_terms": "Ideal gases at 1 bar, of rigid rotors with unscaled harmonic vibrations, each in one conformer. The entropy of modes under about 100 cm⁻¹ is damped by Grimme's formula. All the methods share these terms.", "rates": "Transition-state theory from the free reactants over each saddle, with Eckart's tunnelling. That is in series with their meeting, as hard spheres 5 Å across, and with the products' parting, by detailed balance with such a meeting (or for a single product, with its falling apart at kT/h). They're forward rates, in the limit of high pressure, with any complex in a steady state. An error of 10 kJ/mol changes one eightfold at 300 °C. The shared entropies' error can be tenfold too, and isn't in the spread."}, "known_errors": ["Against measurements on small molecules, ωB97M-V missed three of our five marks. Its reaction enthalpies are off by 7 kJ/mol on average (8%) in 27 cases with no transition metal, which passed, and by 20 (24%) in 14 with one, which missed. Its 16 rates of abstraction are off threefold on average, which passed. Its 12 other rates are off twentyfold, and their changes between like cases by 106%, which missed. The worst are its only two of transition metals: Ti(NMe2)4 with NH3 is ten million times too slow, for no known reason, and Fe(CO)4 with H2, which changes spin, 20,000 times too fast. Its 20 activation energies are off by 7 kJ/mol (42%), which missed. In that order CCSD(T), which lacks that Ti case, is off by 6%, 16%, elevenfold, eightfold and 21%. Four more cases have no calculated rate. Nearly all the rates are of silanes and germanes, and none is of Mo, W, Ru, Rh or Ir, nor of an exchange between centres, a silylation, an addition to an oxo or a transfer of O.", "In 47 random cases with a rate, most of them small, a separate search from other random starts gave one over ten times higher in 1 (2%), by 300,000 times, and over ten times lower in 2.", "DFT refines only the potential's lowest saddle for a stage, unless that fails. "], "molecules": {"SnHCl3": {"spin": "singlet", "reacting_bonds": ["Sn–Cl 2.29 Å, order 1.01"], "charges_e": ["Sn +0.55"], "dipole_D": 2.09, "symmetry_number": 3}, "AlH3": {"spin": "singlet", "reacting_bonds": ["Al–H 1.59 Å, order 0.95"], "charges_e": ["Al +0.49"], "dipole_D": 0.0, "symmetry_number": 6}, "SnH2Cl2": {"spin": "singlet", "reacting_bonds": ["Sn–H 1.69 Å, order 0.93"], "charges_e": ["Sn +0.52"], "dipole_D": 2.67, "symmetry_number": 2}, "AlH2Cl": {"spin": "singlet", "reacting_bonds": ["Al–Cl 2.10 Å, order 1.18"], "charges_e": ["Al +0.52"], "dipole_D": 1.3, "symmetry_number": 2}}, "reaction_enthalpy_at_298_K_kJ_mol": {"ωB97M-V": -86.2, "PW6B95-D3(BJ)": -84.4, "PBE0-D3(BJ)": -84.8, "r²SCAN-D4": -86.8, "CCSD(T)": -84.2, "range": "2.6 kJ/mol, 3% of their mean size", "signs": "agree"}, "of_which_zero_point_kJ_mol": 4.6, "reaction_entropy_at_298_K_J_mol_K": 16.3, "ωB97M-V_reaction_free_energy_at_1_bar_kJ_mol": {"100 °C": -92.4, "200 °C": -94.3, "300 °C": -96.2, "400 °C": -98.1}, "paths": [{"whole_spin": "singlet", "tries": 64, "path": "The lowest found. A lower one may exist.", "stages": [{"no_barrier": "On the potential the free reactants can fall together into the products' complex with no barrier. ωB97X-D3(BJ) single points at 24 places on that approach, from +0 to -113 kJ/mol over those molecules in their lowest spins, show none over 4 kJ/mol, though one between two of them wouldn't show, and that functional and basis tend to bind more than ωB97M-V does."}], "lowest_complexes_found": [{"what": "the products' complex", "enthalpy_over_the_free_reactants_at_298_K_kJ_mol": {"ωB97M-V": -146.0, "PW6B95-D3(BJ)": -147.1, "PBE0-D3(BJ)": -147.8, "r²SCAN-D4": -149.5, "range": "3.5 kJ/mol, 2% of their mean size", "signs": "agree"}, "entropy_at_298_K_J_mol_K": -134.8, "parting": ["Sn–Cl 2.97 Å, order 0.25", "Al–H 3.60 Å, order 0.00"], "forming": ["Sn–H 1.68 Å, order 0.93", "Al–Cl 2.18 Å, order 0.87"], "other_bonds_between_the_two": ["Cl–Al 2.38 Å, order 0.51"], "charge_on_the_first_reactants_atoms_e": 0.02}]}], "rates": {"no_saddle": "The methods enter only by the reaction's free energy, so their agreement says nothing of the rate's error.", "°C": [100, 200, 300, 400], "log10_rate_constant_cm3_per_molecule_and_s": {"hard spheres": [-9.4, -9.3, -9.3, -9.2]}, "ωB97M-V_log10_chance_per_collision": [0.0, 0.0, 0.0, 0.0], "ωB97M-V_limited_at_300_°C_by": "the reactants' meeting, so this is only a ceiling, and the need to line up can make the real rate far lower"}, "run_times": ["search over shapes, conformers and spins, with the learned potential OrbMol-v2, 4 runs (4 to 5 atoms): 13 to 18 s each on 4 vCPUs (AMD EPYC, Intel Xeon).", "ωB97X-D3(BJ) relaxations and vibrations, and single points in four functionals, in PySCF (5 atoms): 115 s on 8 vCPUs (Intel Xeon).", "ωB97X-D3(BJ) relaxations and vibrations, and single points in four functionals, in PySCF, 3 runs (4 to 5 atoms): 15 to 122 s each on 4 vCPUs (AMD EPYC).", "search for a reaction's path, with the learned potential OrbMol-v2 (9 atoms): 202 s on 16 vCPUs (AMD EPYC).", "ωB97X-D3(BJ) single points along a path, in PySCF (9 atoms): 294 s on 8 vCPUs (Intel Xeon).", "ωB97X-D3(BJ) relaxation of a complex, its vibrations, and single points in four functionals, in PySCF (9 atoms): 337 s on 8 vCPUs (AMD EPYC).", "CCSD(T) in a triple-zeta basis, and MP2 in that and a quadruple-zeta one, in PySCF (5 atoms): 93 s on 8 vCPUs (AMD EPYC).", "CCSD(T) in a triple-zeta basis, and MP2 in that and a quadruple-zeta one, in PySCF, 3 runs (4 to 5 atoms): 7 to 123 s each on 4 vCPUs (AMD EPYC)."]}